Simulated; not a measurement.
{"series": "On fluorides and fluorinated surfaces, a metal atom takes 1 N₂H₄", "what_changes": "the surface", "about": "These values are gathered from the members' own records, and the series may have further members that aren't given here. A pair of members is compared in the methods that have both. The methods disagree on it if two put it in opposite orders, each by more than any stated margin, and it's otherwise too close to tell if one is within that margin. Signs are counted likewise. A percentage is null where the mean size is within the margin. Agreement between methods doesn't show that they're right.", "quantities": [{"quantity": "the energy to take up the last ligand, in eV", "methods_and_checks": ["A model of a step in thermal atomic layer etching. Materials and reagents are varied systematically, so this pair needn't be a known or workable etch. Each value is the energy of its equation's right side less the left, so a large positive one is a very unfavourable step. What isn't in square brackets is a gas. Each gas is the one written molecule, though some would condense or form dimers, as those of Al and Ga do strongly. Plane-wave PAW DFT, with no zero-point terms. Learned potentials proposed the structures, r²SCAN+rVV10 converged them, and any other method is a single point on those. RPBE has no dispersion term, so can put a state that dispersion binds, as it does a large adsorbed molecule, far too high. This sort of step hasn't been checked against measurements on surfaces. With two or more ligands on the atom, one search alone can miss a far lower form. "], "members": [{"member": "GaF₃(01-12) at its fivefold site", "note": "[surface] + N₂H₄ → [Ga with 1 N₂H₄].", "r²SCAN+rVV10": -2.63, "HSE06-D3(BJ)": -2.44, "rev-vdW-DF2": -2.38, "RPBE": -1.59, "ωB97M-V": -2.51}, {"member": "HfF₄(100)", "note": "[surface] + N₂H₄ → [Hf with 1 N₂H₄].", "r²SCAN+rVV10": -2.09, "HSE06-D3(BJ)": -1.82, "rev-vdW-DF2": -1.77, "RPBE": -0.68, "ωB97M-V": -2.06}, {"member": "InF₃(01-12)", "note": "[surface] + N₂H₄ → [In with 1 N₂H₄].", "r²SCAN+rVV10": -1.91, "HSE06-D3(BJ)": -1.62, "rev-vdW-DF2": -1.7, "ωB97M-V": -1.8}, {"member": "LaF₃(0001)", "note": "[surface] + N₂H₄ → [La with 1 N₂H₄].", "r²SCAN+rVV10": -1.09, "HSE06-D3(BJ)": -1.07, "rev-vdW-DF2": -0.98, "RPBE": -0.46, "ωB97M-V": -1.07}, {"member": "LiF(100)", "note": "[surface] + N₂H₄ → [Li with 1 N₂H₄].", "r²SCAN+rVV10": -0.56, "HSE06-D3(BJ)": -0.56, "rev-vdW-DF2": -0.45, "RPBE": -0.03, "ωB97M-V": -0.52}, {"member": "MgF₂(110)", "note": "[surface] + N₂H₄ → [Mg with 1 N₂H₄].", "r²SCAN+rVV10": -2.14, "HSE06-D3(BJ)": -2.02, "rev-vdW-DF2": -1.94, "RPBE": -1.22, "ωB97M-V": -2.09}, {"member": "ScF₃(100) at its fivefold site", "note": "[surface] + N₂H₄ → [Sc with 1 N₂H₄]. Its own record lists a doubt.", "r²SCAN+rVV10": -2.07, "HSE06-D3(BJ)": -1.94, "rev-vdW-DF2": -1.87, "RPBE": -1.1, "ωB97M-V": -2.04}, {"member": "SnF₄(001)", "note": "[surface] + N₂H₄ → [Sn with 1 N₂H₄].", "r²SCAN+rVV10": -1.76, "HSE06-D3(BJ)": -1.5, "rev-vdW-DF2": -1.9, "RPBE": -1.44, "ωB97M-V": -1.62}, {"member": "ZnF₂(110)", "note": "[surface] + N₂H₄ → [Zn with 1 N₂H₄].", "r²SCAN+rVV10": -2.36, "HSE06-D3(BJ)": -2.11, "rev-vdW-DF2": -2.1, "RPBE": -1.21, "ωB97M-V": -2.25}, {"member": "fluorinated bixbyite In₂O₃(111), with 3.4 F per nm²", "note": "[surface] + N₂H₄ → [In with 1 N₂H₄]. By a learned potential, the surface with 1 N₂H₄ on its In atom is metastable by about 0.3 eV.", "r²SCAN+rVV10": -1.0, "HSE06-D3(BJ)": -0.89, "rev-vdW-DF2": -0.83, "RPBE": -0.15, "ωB97M-V": -0.94}, {"member": "fluorinated monoclinic HfO₂(-111), with 18.3 F per nm²", "note": "[surface] + N₂H₄ → [Hf with 1 N₂H₄]. It starts from a rebuilt surface, 1.19 eV below the prepared one in r²SCAN+rVV10, in which the Hf atom has already come out onto the surface, 6.3 Å from its site, and has 6 F as neighbours. An O and an F have also traded sites 8 Å from that atom, which gives 0.2 eV of that gain. With 1 N₂H₄, 1 of the surface's own O has changed site. That state's energy includes this, on which the methods can differ much. With 1 N₂H₄, the Hf atom has moved 6.4 Å from its place in the rebuilt surface. The whole face can rebuild to a lower form. Its own record lists a doubt.", "r²SCAN+rVV10": -2.08, "HSE06-D3(BJ)": -1.71, "rev-vdW-DF2": -1.52, "RPBE": 0.19, "ωB97M-V": -2.05}, {"member": "fluorinated monoclinic ZrO₂(-111), with 18.0 F per nm²", "note": "[surface] + N₂H₄ → [Zr with 1 N₂H₄]. It starts from a rebuilt surface, 0.85 eV below the prepared one in r²SCAN+rVV10, in which the Zr atom has already come out onto the surface, 6.4 Å from its site, and has 6 F as neighbours. An O and an F have also traded sites 8 Å from that atom, which gives 0.2 eV of that gain. With 1 N₂H₄, 1 of the surface's own O has changed site. That state's energy includes this, on which the methods can differ much. With 1 N₂H₄, the Zr atom has moved 6.4 Å from its place in the rebuilt surface. The whole face can rebuild to a lower form. Its own record lists a doubt.", "r²SCAN+rVV10": -2.03, "HSE06-D3(BJ)": -1.78, "rev-vdW-DF2": -1.57, "RPBE": 0.13, "ωB97M-V": -2.04}, {"member": "fluorinated rutile SnO₂(110), with 9.3 F per nm²", "note": "[surface] + N₂H₄ → [Sn with 1 N₂H₄]. With 1 N₂H₄, 1 of the surface's own F has gone to a new site, and that state's energy includes this, on which the methods can differ much. By a learned potential, the surface with 1 N₂H₄ on its Sn atom is metastable by about 0.4 eV. Its own record lists a doubt.", "r²SCAN+rVV10": -1.22, "HSE06-D3(BJ)": -1.1, "rev-vdW-DF2": -1.12}, {"member": "fluorinated wurtzite ZnO(10-10), with 11.9 F per nm²", "note": "[surface] + N₂H₄ → [Zn with 1 N₂H₄]. With 1 N₂H₄, 1 of the surface's own O has changed site. That state's energy includes this, on which the methods can differ much. The whole face can rebuild to a lower form.", "r²SCAN+rVV10": -1.93, "HSE06-D3(BJ)": -1.61, "rev-vdW-DF2": -1.52, "RPBE": -0.42, "ωB97M-V": -1.78}, {"member": "fluorinated α-Al₂O₃(0001), with 10.2 F per nm²", "note": "[surface] + N₂H₄ → [Al with 1 N₂H₄]. It starts from a rebuilt surface, 0.97 eV below the prepared one in r²SCAN+rVV10, in which the Al atom has moved 5.5 Å and has 3 F and 3 O as neighbours. With 1 N₂H₄, 1 of the surface's own F has gone to a new site, and that state's energy includes this, on which the methods can differ much. Its own record lists a doubt.", "r²SCAN+rVV10": -2.52, "HSE06-D3(BJ)": -2.48, "rev-vdW-DF2": -2.32, "RPBE": -1.64, "ωB97M-V": -2.43}, {"member": "fluorinated α-Al₂O₃(0001), with 15.3 F per nm²", "note": "One of its states wasn't found as a sound minimum, though it may have one."}, {"member": "fluorinated β-Ga₂O₃(010), with 11.6 F per nm²", "note": "[surface] + N₂H₄ → [Ga with 1 N₂H₄]. The whole face can rebuild to a lower form.", "r²SCAN+rVV10": -2.32, "HSE06-D3(BJ)": -2.19, "rev-vdW-DF2": -2.07, "RPBE": -1.38, "ωB97M-V": -2.19}, {"member": "α-AlF₃(01-12) at its fivefold site", "note": "[surface] + N₂H₄ → [Al with 1 N₂H₄]. With 1 N₂H₄, 1 of the surface's own F has gone to a new site, and that state's energy includes this, on which the methods can differ much.", "r²SCAN+rVV10": -2.7, "HSE06-D3(BJ)": -2.45, "rev-vdW-DF2": -2.44, "RPBE": -1.48, "ωB97M-V": -2.61}, {"member": "α-AlF₃(01-12) at its sixfold site", "note": "[surface] + N₂H₄ → [Al with 1 N₂H₄]. With 1 N₂H₄, 1 of the surface's own F has gone to a new site, and that state's energy includes this, on which the methods can differ much. By a learned potential, the surface with 1 N₂H₄ on its Al atom is metastable by about 0.3 eV.", "r²SCAN+rVV10": -2.7, "HSE06-D3(BJ)": -2.44, "rev-vdW-DF2": -2.44, "RPBE": -1.47, "ωB97M-V": -2.6}, {"member": "α-AlF₃(01-12) with one added AlF₃ unit", "note": "[surface] + N₂H₄ → [Al with 1 N₂H₄]. With 1 N₂H₄, the Al atom has moved 3.1 Å from its site. By a learned potential, the surface with 1 N₂H₄ on its Al atom is metastable by about 0.4 eV.", "r²SCAN+rVV10": -2.26, "HSE06-D3(BJ)": -2.01, "rev-vdW-DF2": -2.09, "RPBE": -1.15, "ωB97M-V": -2.18}, {"member": "β-ZrF₄(100)", "note": "[surface] + N₂H₄ → [Zr with 1 N₂H₄].", "r²SCAN+rVV10": -1.98, "HSE06-D3(BJ)": -1.77, "rev-vdW-DF2": -1.72, "RPBE": -0.76, "ωB97M-V": -1.94}, {"member": "β-ZrF₄(100) with one added ZrF₄ unit", "note": "[surface] + N₂H₄ → [Zr with 1 N₂H₄]. It starts from a rebuilt surface, 0.06 eV below the prepared one in r²SCAN+rVV10, in which the Zr atom has 6 F as neighbours. HSE06-D3(BJ), rev-vdW-DF2 and above all RPBE put the prepared surface below the rebuilt one, which shifts their values wherever only one side is rebuilt. With 1 N₂H₄, 1 of the surface's own F has gone to a new site, and that state's energy includes this, on which the methods can differ much.", "r²SCAN+rVV10": -2.25, "HSE06-D3(BJ)": -2.24, "rev-vdW-DF2": -2.13, "ωB97M-V": -2.16}]}, {"quantity": "the energy for the atom to leave with its ligands, in eV", "methods_and_checks": ["A model of a step in thermal atomic layer etching. Materials and reagents are varied systematically, so this pair needn't be a known or workable etch. Each value is the energy of its equation's right side less the left, so a large positive one is a very unfavourable step. What isn't in square brackets is a gas. Each gas is the one written molecule, though some would condense or form dimers, as those of Al and Ga do strongly. Plane-wave PAW DFT, with no zero-point terms. Learned potentials proposed the structures, r²SCAN+rVV10 converged them, and any other method is a single point on those. RPBE has no dispersion term, so can put a state that dispersion binds, as it does a large adsorbed molecule, far too high. This sort of step hasn't been checked against measurements on surfaces. With two or more ligands on the atom, one search alone can miss a far lower form. "], "members": [{"member": "GaF₃(01-12) at its fivefold site", "note": "[Ga with 1 N₂H₄] → [vacancy] + GaF₃(N₂H₄). In r²SCAN+rVV10 the vacancy can heal by 1.1 eV.", "r²SCAN+rVV10": 5.59, "HSE06-D3(BJ)": 4.99, "rev-vdW-DF2": 4.53, "RPBE": 2.59, "ωB97M-V": 5.35}, {"member": "HfF₄(100)", "note": "[Hf with 1 N₂H₄] → [vacancy] + HfF₄(N₂H₄).", "r²SCAN+rVV10": 4.57, "HSE06-D3(BJ)": 4.02, "rev-vdW-DF2": 3.46, "RPBE": 0.81, "ωB97M-V": 4.63}, {"member": "InF₃(01-12)", "note": "[In with 1 N₂H₄] → [vacancy] + InF₃(N₂H₄).", "r²SCAN+rVV10": 5.14, "HSE06-D3(BJ)": 4.49, "rev-vdW-DF2": 4.1, "RPBE": 2.06, "ωB97M-V": 4.9}, {"member": "LaF₃(0001)", "note": "[La with 1 N₂H₄] → [vacancy] + LaF₃(N₂H₄).", "r²SCAN+rVV10": 6.3, "HSE06-D3(BJ)": 5.89, "rev-vdW-DF2": 5.3, "RPBE": 2.76, "ωB97M-V": 6.47}, {"member": "LiF(100)", "note": "[Li with 1 N₂H₄] → [vacancy] + LiF(N₂H₄).", "r²SCAN+rVV10": 3.69, "HSE06-D3(BJ)": 3.75, "rev-vdW-DF2": 3.25, "RPBE": 2.42, "ωB97M-V": 3.59}, {"member": "MgF₂(110)", "note": "[Mg with 1 N₂H₄] → [vacancy] + MgF₂(N₂H₄). In r²SCAN+rVV10 the vacancy can heal by 1.0 eV.", "r²SCAN+rVV10": 6.95, "HSE06-D3(BJ)": 6.62, "rev-vdW-DF2": 6.09, "RPBE": 4.52, "ωB97M-V": 6.71}, {"member": "ScF₃(100) at its fivefold site", "note": "[Sc with 1 N₂H₄] → [vacancy] + ScF₃(N₂H₄). In r²SCAN+rVV10 the vacancy can heal by 0.5 eV. Its own record lists a doubt.", "r²SCAN+rVV10": 5.56, "HSE06-D3(BJ)": 5.98, "rev-vdW-DF2": 5.2, "RPBE": 4.48, "ωB97M-V": 5.62}, {"member": "SnF₄(001)", "note": "[Sn with 1 N₂H₄] → [vacancy] + SnF₄(N₂H₄).", "r²SCAN+rVV10": 4.85, "HSE06-D3(BJ)": 4.24, "rev-vdW-DF2": 3.89, "RPBE": 1.97, "ωB97M-V": 4.58}, {"member": "ZnF₂(110)", "note": "[Zn with 1 N₂H₄] → [vacancy] + ZnF₂(N₂H₄). In r²SCAN+rVV10 the vacancy can heal by 0.7 eV.", "r²SCAN+rVV10": 5.28, "HSE06-D3(BJ)": 4.67, "rev-vdW-DF2": 4.25, "RPBE": 2.34, "ωB97M-V": 5.06}, {"member": "fluorinated bixbyite In₂O₃(111), with 3.4 F per nm²", "note": "[In with 1 N₂H₄] → [vacancy] + InF₃(N₂H₄). By a learned potential, the surface with 1 N₂H₄ on its In atom is metastable by about 0.3 eV.", "r²SCAN+rVV10": 6.02, "HSE06-D3(BJ)": 5.53, "rev-vdW-DF2": 4.92, "RPBE": 2.87, "ωB97M-V": 6.05}, {"member": "fluorinated monoclinic HfO₂(-111), with 18.3 F per nm²", "note": "[Hf with 1 N₂H₄] → [vacancy] + HfF₄(N₂H₄). It starts from a rebuilt surface, 1.19 eV below the prepared one in r²SCAN+rVV10, in which the Hf atom has already come out onto the surface, 6.3 Å from its site, and has 6 F as neighbours. An O and an F have also traded sites 8 Å from that atom, which gives 0.2 eV of that gain. With 1 N₂H₄, 1 of the surface's own O has changed site. That state's energy includes this, on which the methods can differ much. With 1 N₂H₄, the Hf atom has moved 6.4 Å from its place in the rebuilt surface. The whole face can rebuild to a lower form. Its own record lists a doubt.", "r²SCAN+rVV10": 3.7, "HSE06-D3(BJ)": 3.26, "rev-vdW-DF2": 2.71, "RPBE": 0.16, "ωB97M-V": 3.8}, {"member": "fluorinated monoclinic ZrO₂(-111), with 18.0 F per nm²", "note": "[Zr with 1 N₂H₄] → [vacancy] + ZrF₄(N₂H₄). It starts from a rebuilt surface, 0.85 eV below the prepared one in r²SCAN+rVV10, in which the Zr atom has already come out onto the surface, 6.4 Å from its site, and has 6 F as neighbours. An O and an F have also traded sites 8 Å from that atom, which gives 0.2 eV of that gain. With 1 N₂H₄, 1 of the surface's own O has changed site. That state's energy includes this, on which the methods can differ much. With 1 N₂H₄, the Zr atom has moved 6.4 Å from its place in the rebuilt surface. The whole face can rebuild to a lower form. Its own record lists a doubt.", "r²SCAN+rVV10": 3.57, "HSE06-D3(BJ)": 3.21, "rev-vdW-DF2": 2.69, "RPBE": 0.1, "ωB97M-V": 3.66}, {"member": "fluorinated rutile SnO₂(110), with 9.3 F per nm²", "note": "[Sn with 1 N₂H₄] → [vacancy] + SnF₄(N₂H₄). With 1 N₂H₄, 1 of the surface's own F has gone to a new site, and that state's energy includes this, on which the methods can differ much. By a learned potential, the surface with 1 N₂H₄ on its Sn atom is metastable by about 0.4 eV. Its own record lists a doubt.", "r²SCAN+rVV10": 5.7, "HSE06-D3(BJ)": 5.53, "rev-vdW-DF2": 4.52, "RPBE": 1.97}, {"member": "fluorinated wurtzite ZnO(10-10), with 11.9 F per nm²", "note": "[Zn with 1 N₂H₄] → [vacancy] + ZnF₂(N₂H₄). With 1 N₂H₄, 1 of the surface's own O has changed site. That state's energy includes this, on which the methods can differ much. Around the vacancy, 1 of the surface's own O has changed site. That state's energy includes this, on which the methods can differ much. The whole face can rebuild to a lower form.", "r²SCAN+rVV10": 3.58, "HSE06-D3(BJ)": 3.17, "rev-vdW-DF2": 2.8, "RPBE": 1.13, "ωB97M-V": 3.42}, {"member": "fluorinated α-Al₂O₃(0001), with 10.2 F per nm²", "note": "[Al with 1 N₂H₄] → [vacancy] + AlF₃(N₂H₄). It starts from a rebuilt surface, 0.97 eV below the prepared one in r²SCAN+rVV10, in which the Al atom has moved 5.5 Å and has 3 F and 3 O as neighbours. With 1 N₂H₄, 1 of the surface's own F has gone to a new site, and that state's energy includes this, on which the methods can differ much. Its own record lists a doubt.", "r²SCAN+rVV10": 5.05, "HSE06-D3(BJ)": 4.96, "rev-vdW-DF2": 4.49, "RPBE": 3.05, "ωB97M-V": 4.92}, {"member": "fluorinated α-Al₂O₃(0001), with 15.3 F per nm²", "note": "One of its states wasn't found as a sound minimum, though it may have one."}, {"member": "fluorinated β-Ga₂O₃(010), with 11.6 F per nm²", "note": "[Ga with 1 N₂H₄] → [vacancy] + GaF₃(N₂H₄). In r²SCAN+rVV10 the vacancy can heal by 1.2 eV. The whole face can rebuild to a lower form.", "r²SCAN+rVV10": 5.49, "HSE06-D3(BJ)": 4.85, "rev-vdW-DF2": 4.46, "RPBE": 2.3, "ωB97M-V": 5.39}, {"member": "α-AlF₃(01-12) at its fivefold site", "note": "[Al with 1 N₂H₄] → [vacancy] + AlF₃(N₂H₄). With 1 N₂H₄, 1 of the surface's own F has gone to a new site, and that state's energy includes this, on which the methods can differ much. In r²SCAN+rVV10 the vacancy can heal by 0.7 eV.", "r²SCAN+rVV10": 6.48, "HSE06-D3(BJ)": 5.88, "rev-vdW-DF2": 5.48, "RPBE": 3.26, "ωB97M-V": 6.26}, {"member": "α-AlF₃(01-12) at its sixfold site", "note": "[Al with 1 N₂H₄] → [vacancy] + AlF₃(N₂H₄). With 1 N₂H₄, 1 of the surface's own F has gone to a new site, and that state's energy includes this, on which the methods can differ much. By a learned potential, the surface with 1 N₂H₄ on its Al atom is metastable by about 0.3 eV. In r²SCAN+rVV10 the vacancy can heal by 0.8 eV.", "r²SCAN+rVV10": 6.53, "HSE06-D3(BJ)": 5.93, "rev-vdW-DF2": 5.53, "RPBE": 3.33, "ωB97M-V": 6.32}, {"member": "α-AlF₃(01-12) with one added AlF₃ unit", "note": "[Al with 1 N₂H₄] → [vacancy] + AlF₃(N₂H₄). With 1 N₂H₄, the Al atom has moved 3.1 Å from its site. By a learned potential, the surface with 1 N₂H₄ on its Al atom is metastable by about 0.4 eV.", "r²SCAN+rVV10": 3.85, "HSE06-D3(BJ)": 3.4, "rev-vdW-DF2": 3.22, "RPBE": 1.51, "ωB97M-V": 3.68}, {"member": "β-ZrF₄(100)", "note": "[Zr with 1 N₂H₄] → [vacancy] + ZrF₄(N₂H₄).", "r²SCAN+rVV10": 4.32, "HSE06-D3(BJ)": 3.84, "rev-vdW-DF2": 3.31, "RPBE": 0.76, "ωB97M-V": 4.34}, {"member": "β-ZrF₄(100) with one added ZrF₄ unit", "note": "[Zr with 1 N₂H₄] → [vacancy] + ZrF₄(N₂H₄). It starts from a rebuilt surface, 0.06 eV below the prepared one in r²SCAN+rVV10, in which the Zr atom has 6 F as neighbours. HSE06-D3(BJ), rev-vdW-DF2 and above all RPBE put the prepared surface below the rebuilt one, which shifts their values wherever only one side is rebuilt. With 1 N₂H₄, 1 of the surface's own F has gone to a new site, and that state's energy includes this, on which the methods can differ much.", "r²SCAN+rVV10": 3.23, "HSE06-D3(BJ)": 2.75, "rev-vdW-DF2": 2.37, "RPBE": 0.13, "ωB97M-V": 3.19}], "agreement": {"margin": 0.03, "all methods but RPBE": {"on_each_member's_sign": {"agree": 21, "disagree": 0}, "on_each_pair's_order": {"agree": 185, "disagree": 18, "too_close_to_tell": 7}}, "all methods": {"on_each_member's_sign": {"agree": 21, "disagree": 0}, "on_each_pair's_order": {"agree": 164, "disagree": 39, "too_close_to_tell": 7}}, "HSE06-D3(BJ) against r²SCAN+rVV10": {"on_each_member's_sign": {"agree": 21, "disagree": 0}, "on_each_pair's_order": {"agree": 195, "disagree": 9, "too_close_to_tell": 6}, "mean_difference": -0.404, "mean_absolute_difference_as_percent_of_the_mean_size": 9.0, "mean_absolute_difference_in_changes_between_members_as_percent_of_their_mean_size": 20.6}, "rev-vdW-DF2 against r²SCAN+rVV10": {"on_each_member's_sign": {"agree": 21, "disagree": 0}, "on_each_pair's_order": {"agree": 197, "disagree": 5, "too_close_to_tell": 8}, "mean_difference": -0.899, "mean_absolute_difference_as_percent_of_the_mean_size": 17.9, "mean_absolute_difference_in_changes_between_members_as_percent_of_their_mean_size": 18.2}, "ωB97M-V against r²SCAN+rVV10": {"on_each_member's_sign": {"agree": 20, "disagree": 0}, "on_each_pair's_order": {"agree": 179, "disagree": 6, "too_close_to_tell": 5}, "mean_difference": -0.0905, "mean_absolute_difference_as_percent_of_the_mean_size": 2.9, "mean_absolute_difference_in_changes_between_members_as_percent_of_their_mean_size": 12.1}, "RPBE against r²SCAN+rVV10": {"on_each_member's_sign": {"agree": 21, "disagree": 0}, "on_each_pair's_order": {"agree": 173, "disagree": 31, "too_close_to_tell": 6}, "mean_difference": -2.9, "mean_absolute_difference_as_percent_of_the_mean_size": 57.8, "mean_absolute_difference_in_changes_between_members_as_percent_of_their_mean_size": 61.0}}}, {"quantity": "the energy of the whole removal from this site, in eV", "methods_and_checks": ["A model of a step in thermal atomic layer etching. Materials and reagents are varied systematically, so this pair needn't be a known or workable etch. Each value is the energy of its equation's right side less the left, so a large positive one is a very unfavourable step. What isn't in square brackets is a gas. Each gas is the one written molecule, though some would condense or form dimers, as those of Al and Ga do strongly. Plane-wave PAW DFT, with no zero-point terms. Learned potentials proposed the structures, r²SCAN+rVV10 converged them, and any other method is a single point on those. RPBE has no dispersion term, so can put a state that dispersion binds, as it does a large adsorbed molecule, far too high. This sort of step hasn't been checked against measurements on surfaces. With two or more ligands on the atom, one search alone can miss a far lower form. "], "members": [{"member": "GaF₃(01-12) at its fivefold site", "note": "[surface] + N₂H₄ → [vacancy] + GaF₃(N₂H₄). In r²SCAN+rVV10 the vacancy can heal by 1.1 eV.", "r²SCAN+rVV10": 2.96, "HSE06-D3(BJ)": 2.55, "rev-vdW-DF2": 2.14, "RPBE": 0.99, "ωB97M-V": 2.84}, {"member": "HfF₄(100)", "note": "[surface] + N₂H₄ → [vacancy] + HfF₄(N₂H₄).", "r²SCAN+rVV10": 2.48, "HSE06-D3(BJ)": 2.19, "rev-vdW-DF2": 1.69, "RPBE": 0.13, "ωB97M-V": 2.57}, {"member": "InF₃(01-12)", "note": "[surface] + N₂H₄ → [vacancy] + InF₃(N₂H₄).", "r²SCAN+rVV10": 3.23, "HSE06-D3(BJ)": 2.87, "rev-vdW-DF2": 2.39, "RPBE": 1.33, "ωB97M-V": 3.11}, {"member": "LaF₃(0001)", "note": "[surface] + N₂H₄ → [vacancy] + LaF₃(N₂H₄).", "r²SCAN+rVV10": 5.21, "HSE06-D3(BJ)": 4.82, "rev-vdW-DF2": 4.31, "RPBE": 2.3, "ωB97M-V": 5.4}, {"member": "LiF(100)", "note": "[surface] + N₂H₄ → [vacancy] + LiF(N₂H₄).", "r²SCAN+rVV10": 3.13, "HSE06-D3(BJ)": 3.19, "rev-vdW-DF2": 2.8, "RPBE": 2.39, "ωB97M-V": 3.06}, {"member": "MgF₂(110)", "note": "[surface] + N₂H₄ → [vacancy] + MgF₂(N₂H₄). In r²SCAN+rVV10 the vacancy can heal by 1.0 eV.", "r²SCAN+rVV10": 4.8, "HSE06-D3(BJ)": 4.6, "rev-vdW-DF2": 4.15, "RPBE": 3.29, "ωB97M-V": 4.62}, {"member": "ScF₃(100) at its fivefold site", "note": "[surface] + N₂H₄ → [vacancy] + ScF₃(N₂H₄). In r²SCAN+rVV10 the vacancy can heal by 0.5 eV. Its own record lists a doubt.", "r²SCAN+rVV10": 3.49, "HSE06-D3(BJ)": 4.03, "rev-vdW-DF2": 3.33, "RPBE": 3.39, "ωB97M-V": 3.58}, {"member": "SnF₄(001)", "note": "[surface] + N₂H₄ → [vacancy] + SnF₄(N₂H₄).", "r²SCAN+rVV10": 3.09, "HSE06-D3(BJ)": 2.74, "rev-vdW-DF2": 1.99, "RPBE": 0.53, "ωB97M-V": 2.96}, {"member": "ZnF₂(110)", "note": "[surface] + N₂H₄ → [vacancy] + ZnF₂(N₂H₄). In r²SCAN+rVV10 the vacancy can heal by 0.7 eV.", "r²SCAN+rVV10": 2.92, "HSE06-D3(BJ)": 2.56, "rev-vdW-DF2": 2.16, "RPBE": 1.13, "ωB97M-V": 2.81}, {"member": "fluorinated bixbyite In₂O₃(111), with 3.4 F per nm²", "note": "[surface] + N₂H₄ → [vacancy] + InF₃(N₂H₄).", "r²SCAN+rVV10": 5.02, "HSE06-D3(BJ)": 4.64, "rev-vdW-DF2": 4.09, "RPBE": 2.72, "ωB97M-V": 5.11}, {"member": "fluorinated monoclinic HfO₂(-111), with 18.3 F per nm²", "note": "[surface] + N₂H₄ → [vacancy] + HfF₄(N₂H₄). It starts from a rebuilt surface, 1.19 eV below the prepared one in r²SCAN+rVV10, in which the Hf atom has already come out onto the surface, 6.3 Å from its site, and has 6 F as neighbours. An O and an F have also traded sites 8 Å from that atom, which gives 0.2 eV of that gain. The whole face can rebuild to a lower form. Its own record lists a doubt.", "r²SCAN+rVV10": 1.61, "HSE06-D3(BJ)": 1.55, "rev-vdW-DF2": 1.19, "RPBE": 0.35, "ωB97M-V": 1.76}, {"member": "fluorinated monoclinic ZrO₂(-111), with 18.0 F per nm²", "note": "[surface] + N₂H₄ → [vacancy] + ZrF₄(N₂H₄). It starts from a rebuilt surface, 0.85 eV below the prepared one in r²SCAN+rVV10, in which the Zr atom has already come out onto the surface, 6.4 Å from its site, and has 6 F as neighbours. An O and an F have also traded sites 8 Å from that atom, which gives 0.2 eV of that gain. The whole face can rebuild to a lower form. Its own record lists a doubt.", "r²SCAN+rVV10": 1.54, "HSE06-D3(BJ)": 1.44, "rev-vdW-DF2": 1.12, "RPBE": 0.23, "ωB97M-V": 1.62}, {"member": "fluorinated rutile SnO₂(110), with 9.3 F per nm²", "note": "[surface] + N₂H₄ → [vacancy] + SnF₄(N₂H₄). Its own record lists a doubt.", "r²SCAN+rVV10": 4.48, "HSE06-D3(BJ)": 4.43, "rev-vdW-DF2": 3.4, "RPBE": 1.73, "ωB97M-V": 4.65}, {"member": "fluorinated wurtzite ZnO(10-10), with 11.9 F per nm²", "note": "[surface] + N₂H₄ → [vacancy] + ZnF₂(N₂H₄). Around the vacancy, 1 of the surface's own O has changed site. That state's energy includes this, on which the methods can differ much. The whole face can rebuild to a lower form.", "r²SCAN+rVV10": 1.65, "HSE06-D3(BJ)": 1.57, "rev-vdW-DF2": 1.28, "RPBE": 0.71, "ωB97M-V": 1.64}, {"member": "fluorinated α-Al₂O₃(0001), with 10.2 F per nm²", "note": "[surface] + N₂H₄ → [vacancy] + AlF₃(N₂H₄). It starts from a rebuilt surface, 0.97 eV below the prepared one in r²SCAN+rVV10, in which the Al atom has moved 5.5 Å and has 3 F and 3 O as neighbours. Its own record lists a doubt.", "r²SCAN+rVV10": 2.53, "HSE06-D3(BJ)": 2.48, "rev-vdW-DF2": 2.17, "RPBE": 1.4, "ωB97M-V": 2.49}, {"member": "fluorinated α-Al₂O₃(0001), with 15.3 F per nm²", "note": "[surface] + N₂H₄ → [vacancy] + AlF₃(N₂H₄). Its own record lists a doubt.", "r²SCAN+rVV10": 2.93, "HSE06-D3(BJ)": 2.8, "rev-vdW-DF2": 2.29, "RPBE": 0.99, "ωB97M-V": 2.86}, {"member": "fluorinated β-Ga₂O₃(010), with 11.6 F per nm²", "note": "[surface] + N₂H₄ → [vacancy] + GaF₃(N₂H₄). In r²SCAN+rVV10 the vacancy can heal by 1.2 eV. The whole face can rebuild to a lower form.", "r²SCAN+rVV10": 3.18, "HSE06-D3(BJ)": 2.67, "rev-vdW-DF2": 2.39, "RPBE": 0.92, "ωB97M-V": 3.2}, {"member": "α-AlF₃(01-12) at its fivefold site", "note": "[surface] + N₂H₄ → [vacancy] + AlF₃(N₂H₄). In r²SCAN+rVV10 the vacancy can heal by 0.7 eV.", "r²SCAN+rVV10": 3.77, "HSE06-D3(BJ)": 3.43, "rev-vdW-DF2": 3.04, "RPBE": 1.78, "ωB97M-V": 3.65}, {"member": "α-AlF₃(01-12) at its sixfold site", "note": "[surface] + N₂H₄ → [vacancy] + AlF₃(N₂H₄). In r²SCAN+rVV10 the vacancy can heal by 0.8 eV.", "r²SCAN+rVV10": 3.84, "HSE06-D3(BJ)": 3.5, "rev-vdW-DF2": 3.09, "RPBE": 1.86, "ωB97M-V": 3.71}, {"member": "α-AlF₃(01-12) with one added AlF₃ unit", "note": "[surface] + N₂H₄ → [vacancy] + AlF₃(N₂H₄).", "r²SCAN+rVV10": 1.59, "HSE06-D3(BJ)": 1.39, "rev-vdW-DF2": 1.13, "RPBE": 0.36, "ωB97M-V": 1.51}, {"member": "β-ZrF₄(100)", "note": "[surface] + N₂H₄ → [vacancy] + ZrF₄(N₂H₄).", "r²SCAN+rVV10": 2.34, "HSE06-D3(BJ)": 2.07, "rev-vdW-DF2": 1.59, "RPBE": -0.01, "ωB97M-V": 2.41}, {"member": "β-ZrF₄(100) with one added ZrF₄ unit", "note": "[surface] + N₂H₄ → [vacancy] + ZrF₄(N₂H₄). It starts from a rebuilt surface, 0.06 eV below the prepared one in r²SCAN+rVV10, in which the Zr atom has 6 F as neighbours. HSE06-D3(BJ), rev-vdW-DF2 and above all RPBE put the prepared surface below the rebuilt one, which shifts their values wherever only one side is rebuilt.", "r²SCAN+rVV10": 0.99, "ωB97M-V": 1.03}]}, {"quantity": "the energy of the whole removal from the bulk crystal, in eV", "methods_and_checks": ["A model of a step in thermal atomic layer etching. Materials and reagents are varied systematically, so this pair needn't be a known or workable etch. Each value is the energy of its equation's right side less the left, so a large positive one is a very unfavourable step. What isn't in square brackets is a gas. Each gas is the one written molecule, though some would condense or form dimers, as those of Al and Ga do strongly. Plane-wave PAW DFT, with no zero-point terms. Learned potentials proposed the structures, r²SCAN+rVV10 converged them, and any other method is a single point on those. RPBE has no dispersion term, so can put a state that dispersion binds, as it does a large adsorbed molecule, far too high. This sort of step hasn't been checked against measurements on surfaces. With two or more ligands on the atom, one search alone can miss a far lower form. "], "members": [{"member": "GaF₃(01-12) at its fivefold site", "note": "[Ga's share of the crystal] + N₂H₄ → GaF₃(N₂H₄). It doesn't depend on the face.", "r²SCAN+rVV10": 1.13, "HSE06-D3(BJ)": 0.84, "rev-vdW-DF2": 0.63, "RPBE": -0.15, "ωB97M-V": 1.05}, {"member": "HfF₄(100)", "note": "[Hf's share of the crystal] + N₂H₄ → HfF₄(N₂H₄). It doesn't depend on the face.", "r²SCAN+rVV10": 1.56, "HSE06-D3(BJ)": 1.35, "rev-vdW-DF2": 0.98, "RPBE": -0.19}, {"member": "InF₃(01-12)", "note": "[In's share of the crystal] + N₂H₄ → InF₃(N₂H₄). It doesn't depend on the face.", "r²SCAN+rVV10": 2.04, "HSE06-D3(BJ)": 1.79, "rev-vdW-DF2": 1.48, "RPBE": 0.79, "ωB97M-V": 1.94}, {"member": "LaF₃(0001)", "note": "[La's share of the crystal] + N₂H₄ → LaF₃(N₂H₄). It doesn't depend on the face.", "r²SCAN+rVV10": 3.48, "HSE06-D3(BJ)": 3.35, "rev-vdW-DF2": 2.92, "RPBE": 1.64, "ωB97M-V": 3.63}, {"member": "LiF(100)", "note": "[Li's share of the crystal] + N₂H₄ → LiF(N₂H₄). It doesn't depend on the face.", "r²SCAN+rVV10": 1.97, "HSE06-D3(BJ)": 2.09, "rev-vdW-DF2": 1.74, "RPBE": 1.47, "ωB97M-V": 1.92}, {"member": "MgF₂(110)", "note": "[Mg's share of the crystal] + N₂H₄ → MgF₂(N₂H₄). It doesn't depend on the face.", "r²SCAN+rVV10": 2.97, "HSE06-D3(BJ)": 2.89, "rev-vdW-DF2": 2.55, "RPBE": 1.96, "ωB97M-V": 2.85}, {"member": "ScF₃(100) at its fivefold site", "note": "[Sc's share of the crystal] + N₂H₄ → ScF₃(N₂H₄). It doesn't depend on the face. Its own record lists a doubt.", "r²SCAN+rVV10": 2.21, "HSE06-D3(BJ)": 2.2, "rev-vdW-DF2": 1.82, "RPBE": 1.3, "ωB97M-V": 2.27}, {"member": "SnF₄(001)", "note": "[Sn's share of the crystal] + N₂H₄ → SnF₄(N₂H₄). It doesn't depend on the face.", "r²SCAN+rVV10": 0.65, "HSE06-D3(BJ)": 0.44, "rev-vdW-DF2": 0.18, "RPBE": -0.65, "ωB97M-V": 0.62}, {"member": "ZnF₂(110)", "note": "[Zn's share of the crystal] + N₂H₄ → ZnF₂(N₂H₄). It doesn't depend on the face.", "r²SCAN+rVV10": 1.74, "HSE06-D3(BJ)": 1.55, "rev-vdW-DF2": 1.23, "RPBE": 0.58, "ωB97M-V": 1.69}, {"member": "α-AlF₃(01-12) at its fivefold site", "note": "[Al's share of the crystal] + N₂H₄ → AlF₃(N₂H₄). It doesn't depend on the face.", "r²SCAN+rVV10": 1.51, "HSE06-D3(BJ)": 1.33, "rev-vdW-DF2": 1.11, "RPBE": 0.36, "ωB97M-V": 1.45}, {"member": "α-AlF₃(01-12) at its sixfold site", "note": "[Al's share of the crystal] + N₂H₄ → AlF₃(N₂H₄). It doesn't depend on the face.", "r²SCAN+rVV10": 1.51, "HSE06-D3(BJ)": 1.33, "rev-vdW-DF2": 1.11, "RPBE": 0.36, "ωB97M-V": 1.45}, {"member": "α-AlF₃(01-12) with one added AlF₃ unit", "note": "[Al's share of the crystal] + N₂H₄ → AlF₃(N₂H₄). It doesn't depend on the face.", "r²SCAN+rVV10": 1.51, "HSE06-D3(BJ)": 1.33, "rev-vdW-DF2": 1.11, "RPBE": 0.36, "ωB97M-V": 1.45}, {"member": "β-ZrF₄(100)", "note": "[Zr's share of the crystal] + N₂H₄ → ZrF₄(N₂H₄). It doesn't depend on the face.", "r²SCAN+rVV10": 1.48, "HSE06-D3(BJ)": 1.26, "rev-vdW-DF2": 0.92, "RPBE": -0.28, "ωB97M-V": 1.54}, {"member": "β-ZrF₄(100) with one added ZrF₄ unit", "note": "[Zr's share of the crystal] + N₂H₄ → ZrF₄(N₂H₄). It doesn't depend on the face.", "r²SCAN+rVV10": 1.48, "HSE06-D3(BJ)": 1.26, "rev-vdW-DF2": 0.92, "RPBE": -0.28, "ωB97M-V": 1.54}]}]}